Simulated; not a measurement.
{"formula": "NaSi2P3", "space_group": "C2", "property": "Bader charges", "method": {"name": "r²SCAN, with Bader's analysis of the density", "program": "our DFT code", "known_error": "In our tests on over 100 crystals, our DFT code's and VASP's mean charges of an element differed by 0.01 e in the median, and by about 0.3 e at most, in perchlorates, where our DFT code's match a calculation with all the electrons."}, "notes": ["Sites are numbered by element in the order of the structure's list, and are given only where an element's atoms differ by 0.05 e or more.", "A Bader charge is not an oxidation state: in a salt it's usually smaller, and in an alloy it also counts how the atoms share the space.", "Our own script averages the atoms' charges, and gives any maximum of the density on a bond between two like atoms of a non-metal or metalloid to those atoms."], "structure": {"cell": {"a": 10.132, "b": 10.128, "c": 19.622, "beta": 97.41}, "sites": [["Na", "4c", 0.0556, 0, 0.3179], ["Na", "4c", 0.1015, 0.6263, 0.8188], ["Na", "4c", 0.1472, 0.3743, 0.1821], ["Na", "4c", 0.1916, 0.2511, 0.6812], ["Si", "2a", 0, 0.2715, 0], ["Si", "2a", 0, 0.7747, 0], ["Si", "2b", 0, 0.4001, 0.5], ["Si", "2b", 0, 0.8968, 0.5], ["Si", "4c", 0.0299, 0.6496, 0.634], ["Si", "4c", 0.037, 0.0245, 0.1339], ["Si", "4c", 0.2153, 0.2767, 0.8664], ["Si", "4c", 0.2181, 0.402, 0.3665], ["Si", "4c", 0.2473, 0.023, 0.9959], ["Si", "4c", 0.2493, 0.6484, 0.5041], ["P", "4c", 0.062, 0.1616, 0.8003], ["P", "4c", 0.089, 0.5371, 0.2985], ["P", "4c", 0.0978, 0.2677, 0.4268], ["P", "4c", 0.1026, 0.4068, 0.932], ["P", "4c", 0.1125, 0.8887, 0.9256], ["P", "4c", 0.1166, 0.779, 0.4309], ["P", "4c", 0.1342, 0.6422, 0.0733], ["P", "4c", 0.1365, 0.0321, 0.568], ["P", "4c", 0.1497, 0.5139, 0.5744], ["P", "4c", 0.1511, 0.1538, 0.069], ["P", "4c", 0.1619, 0.7868, 0.6997], ["P", "4c", 0.1895, 0.9119, 0.2015]], "relaxed_in": "r²SCAN", "starting_structure": "a guess, made by putting other elements into another crystal's structure, and relaxing or resizing it with learned potentials"}, "values": {"mean_charges_e": {"Na": 0.86, "Si": 2.09, "P": -1.68}, "charges_of_unlike_sites_e": {"Si1": 2.08, "Si2": 1.96, "Si3": 1.96, "Si4": 2.08, "Si5": 2.15, "Si6": 2.15, "Si7": 2.15, "Si8": 2.15, "Si9": 2.02, "Si10": 2.02, "P1": -1.71, "P2": -1.72, "P3": -1.63, "P4": -1.69, "P5": -1.63, "P6": -1.7, "P7": -1.63, "P8": -1.69, "P9": -1.63, "P10": -1.7, "P11": -1.71, "P12": -1.72}, "mean_basin_volumes_Å3": {"Na": 10.5, "Si": 8.8, "P": 32.3}}, "ground_state": {"method": "r²SCAN", "program": "our DFT code", "energy_above_hull_meV_per_atom": 0, "magnetic_order": "none"}, "notes_on_the_results": {"notes": ["The remaining notes are on the crystal's structure and ground state.", "At its size, the gap in r²SCAN is typically 20 to 40% too narrow, by our tests, and can be under half the real one."]}, "run_times": {"this_property": ["Our DFT code, r²SCAN single point with Bader charges (48 atoms, 48 k-points): 49 s on 16 vCPUs (Intel Xeon)."]}}